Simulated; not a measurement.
{"reaction": "Rh(Me-amd)(CO)2 + SiH4 → Rh(SiH3)(CO)2 + HMe-amd", "what": "Silylation in the gas: the SiH3 of SiH4 takes the place of Me-amd on Rh, and that leaves with its H.", "abbreviations": {"HMe-amd": "N,N'-dimethylacetamidine, C4H10N2", "Me-amd": "N,N'-dimethylacetamidinate, C4H9N2"}, "about": "One reaction of two uncharged molecules in the gas. The first is a precursor for atomic layer or chemical vapour deposition, a fragment of one or the product of its earlier exchanges, and the other a co-reactant, etchant, by-product or radical that it may meet. Such reactions run where doses overlap, and are only analogues of those on a surface. The reaction was listed by rule, so the same pair may react faster in another way, and its molecules may never have been made. Each is taken as a monomer, though some, such as BH3 and many of Al's, dimerise. Formulas show which atoms are joined, and no multiple bonds.", "method": {"program": "PySCF 2.15.1, in Gaussian basis sets with density fitting. Elements beyond Kr have scalar-relativistic core potentials, and lighter ones no relativity.", "search": "The learned potential OrbMol-v2 searched each molecule's shapes, conformers and spins. It sought the path from random guesses with the bonds half made, and by drawing the free molecules together, and followed each saddle down on both sides. Isomers of one complex are taken to interconvert freely.", "structures": "The lowest few forms of each molecule and the lowest path's saddles were relaxed in ωB97X-D3(BJ), in def2-TZVP with def2-SVP on C and H. So were that path's intermediates, and the reactants' complex and the deepest one where the potential binds them by over 34 kJ/mol, in one whole spin. That functional also gave the harmonic vibrations (by finite differences), the dipoles, the Mayer bond orders and the Hirshfeld charges, whose free atoms are spherical, spin-restricted Hartree–Fock ones.", "energies": "Single points on those structures in def2-TZVPD, with no counterpoise correction. ωB97M-V is the main method, and each molecule has the spin that is lowest in it. Open shells are unrestricted, and so is a singlet saddle, pair's complex or molecule with a partly filled d shell, where ωB97X-D3(BJ) finds that lower. Those states were tested for stability only in that functional, from which the others start. The d⁰ molecules of Cr, Ru and Os were tested too, unless a doubt says otherwise, but are taken as open shells only where all four functionals prefer that by 8 kJ/mol or more, since exact exchange favours it. Other singlet molecules are restricted and untested. r²SCAN has no exact exchange, and usually puts barriers too low. Spin–orbit coupling is left out, but for the levels of free O, OH and halogen atoms, which are from separate first-order PBE0 runs in our DFT code.", "thermal_terms": "Ideal gases at 1 bar, of rigid rotors with unscaled harmonic vibrations, each in one conformer. The entropy of modes under about 100 cm⁻¹ is damped by Grimme's formula. All the methods share these terms."}, "known_errors": ["Against measurements on small molecules, ωB97M-V missed three of our five marks. Its reaction enthalpies are off by 7 kJ/mol on average (8%) in 27 cases with no transition metal, which passed, and by 20 (24%) in 14 with one, which missed. Its 16 rates of abstraction are off threefold on average, which passed. Its 12 other rates are off twentyfold, and their changes between like cases by 106%, which missed. The worst are its only two of transition metals: Ti(NMe2)4 with NH3 is ten million times too slow, for no known reason, and Fe(CO)4 with H2, which changes spin, 20,000 times too fast. Its 20 activation energies are off by 7 kJ/mol (42%), which missed. In that order CCSD(T), which lacks that Ti case, is off by 6%, 16%, elevenfold, eightfold and 21%. Four more cases have no calculated rate. Nearly all the rates are of silanes and germanes, and none is of Mo, W, Ru, Rh or Ir, nor of an exchange between centres, a silylation, an addition to an oxo or a transfer of O.", "In 47 random cases with a rate, most of them small, a separate search from other random starts gave one over ten times higher in 1 (2%), by 300,000 times, and over ten times lower in 2.", "DFT refines only the potential's lowest saddle for a stage, unless that fails. "], "molecules": {"Rh(Me-amd)(CO)2": {"spin": "singlet", "reacting_bonds": ["Rh–N 2.07 Å, order 0.47; summed over that group's 2 donor atoms, 0.93"], "charges_e": ["Rh +0.22"], "dipole_D": 3.68, "symmetry_number": 1}, "SiH4": {"spin": "singlet", "reacting_bonds": ["H–Si 1.48 Å, order 0.96"], "dipole_D": 0.0, "symmetry_number": 12}, "Rh(SiH3)(CO)2": {"spin": "singlet", "reacting_bonds": ["Rh–Si 2.29 Å, order 1.06"], "charges_e": ["Rh +0.07"], "dipole_D": 2.26, "symmetry_number": 2}, "HMe-amd": {"spin": "singlet", "reacting_bonds": ["H–N 1.00 Å, order 0.97"], "dipole_D": 2.53, "symmetry_number": 1}}, "reaction_enthalpy_at_298_K_kJ_mol": {"ωB97M-V": 70.8, "PW6B95-D3(BJ)": 66.6, "PBE0-D3(BJ)": 69.0, "r²SCAN-D4": 88.5, "range": "21.9 kJ/mol, 30% of their mean size", "signs": "agree"}, "of_which_zero_point_kJ_mol": 8.8, "reaction_entropy_at_298_K_J_mol_K": 55.8, "ωB97M-V_reaction_free_energy_at_1_bar_kJ_mol": {"100 °C": 49.5, "200 °C": 43.1, "300 °C": 36.6, "400 °C": 30.0}, "paths": [{"whole_spin": "singlet", "tries": 240, "path": "The lowest found, which DFT didn't confirm whole, so it has no rate. A lower one may exist.", "another_search": "Those tries were in two searches, of which the other found no path.", "stages": [{"saddle_between": "an intermediate that of the reacting bonds has only the old Rh–N and the new Rh–Si and the products' complex, by descents in DFT", "imaginary_mode_cm-1": "777i", "enthalpy_over_the_free_reactants_at_298_K_kJ_mol": {"ωB97M-V": 66.1, "PW6B95-D3(BJ)": 63.1, "PBE0-D3(BJ)": 50.2, "r²SCAN-D4": 47.6, "range": "18.5 kJ/mol, 33% of their mean size", "signs": "agree"}, "of_which_zero_point_kJ_mol": 0.8, "entropy_at_298_K_J_mol_K": -143.0, "parting": ["Rh–N 2.05 Å, order 0.44; summed over that group's 2 donor atoms, 0.52", "H–Si 1.92 Å, order 0.27"], "forming": ["Rh–Si 2.35 Å, order 0.85", "H–N 1.66 Å, order 0.17"], "other_bonds_between_the_two": ["Rh–H 1.68 Å, order 0.45"], "charge_on_the_first_reactants_atoms_e": 0.09, "structure_Å": "Rh 0.00 0.00 0.00; C 2.41 0.03 3.36; H 3.16 -0.66 2.93; H 2.92 0.99 3.56; H 2.09 -0.41 4.33; N 1.30 0.14 2.43; C 0.34 1.02 2.62; C 0.20 1.86 3.86; H 0.80 1.47 4.69; H -0.85 1.92 4.18; H 0.54 2.89 3.65; N -0.52 1.17 1.60; C -1.62 2.12 1.68; H -2.39 1.81 2.40; H -1.28 3.13 1.95; H -2.09 2.20 0.69; C -1.86 -0.42 -0.49; O -2.93 -0.55 -0.84; C 0.79 -0.91 -1.44; O 1.30 -1.44 -2.31; Si 1.38 1.86 -0.39; H 1.44 0.34 0.79; H 2.47 1.63 -1.38; H 1.99 2.55 0.78; H 0.42 2.82 -1.00"}], "lowest_complexes_found": [{"what": "the products' complex", "enthalpy_over_the_free_reactants_at_298_K_kJ_mol": {"ωB97M-V": -69.6, "PW6B95-D3(BJ)": -66.6, "PBE0-D3(BJ)": -77.1, "r²SCAN-D4": -65.4, "range": "11.7 kJ/mol, 17% of their mean size", "signs": "agree"}, "entropy_at_298_K_J_mol_K": -131.6, "parting": ["Rh–N 2.12 Å, order 0.33", "H–Si 3.14 Å, order 0.00"], "forming": ["Rh–Si 2.38 Å, order 0.81", "H–N 1.02 Å, order 0.93"], "other_bonds_between_the_two": ["C–Si 2.88 Å, order 0.16"], "charge_on_the_first_reactants_atoms_e": 0.11}]}], "doubts": ["Some of these results are doubtful; see the notes after them."], "notes_on_the_results": {"doubts": ["On the potential the singlet saddle's descent towards the reactants stops in a strained form, about 72 kJ/mol over them. The way between the two wasn't sought, so the barrier may be higher.", "In DFT the singlet path stops at an intermediate, and the rest of the way wasn't followed, so a higher saddle may have been missed."]}, "run_times": ["search over shapes, conformers and spins, with the learned potential OrbMol-v2, 4 runs (5 to 20 atoms): 13 to 113 s each on 4 vCPUs (AMD EPYC, Intel Xeon).", "ωB97X-D3(BJ) relaxations and vibrations, and single points in four functionals, in PySCF (20 atoms): 1,319 s on 16 vCPUs (AMD EPYC).", "ωB97X-D3(BJ) relaxations and vibrations, and single points in four functionals, in PySCF (5 atoms): 24 s on 4 vCPUs (AMD EPYC).", "ωB97X-D3(BJ) relaxations and vibrations, and single points in four functionals, in PySCF, 2 runs (9 to 16 atoms): 368 to 518 s each on 8 vCPUs (AMD EPYC, Intel Xeon).", "search for a reaction's path, with the learned potential OrbMol-v2, 2 runs (25 atoms): 1,542 to 1,571 s each on 16 vCPUs (AMD EPYC, Intel Xeon).", "ωB97X-D3(BJ) relaxation of a complex, its vibrations, and single points in four functionals, in PySCF, 2 runs (25 atoms): 2,463 to 2,545 s each on 16 vCPUs (AMD EPYC).", "ωB97X-D3(BJ) saddle search and vibrations, and single points in four functionals, in PySCF (25 atoms): 14,942 s on 16 vCPUs (Intel Xeon)."]}